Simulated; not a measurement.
{"material": "P4/nmm LaOF(100) on P-4m2 AlInP₂(100) [zincblende (110)]", "family": "junctions of semiconductors and insulators", "design": {"substrate": "AlInP2", "film": "LaOF", "fit": 1}, "method": "One abrupt interface between two stoichiometric slabs in vacuum, at 0 K, with the film strained to the substrate. Indices are on the axes of each space group's standard setting. Each crystal was relaxed beforehand in r²SCAN+rVV10 in VASP. The learned potential PET-MAD ranked its faces and endings, and with D3 chose the arrangement, and but for magnetic metals and some other magnets set the film's thinning and inner displacements and each slab's far face, which DFT holds as they are. r²SCAN+rVV10 in our DFT code (PAW, 480 eV, dipole correction) relaxed up to 6 Å on each side of the interface, and the same atoms of each slab alone, for up to three pairs of endings. The values are those of the pair with the highest work of separation less the cost of its two cuts, which is the potential's less what the bare slabs gain in DFT. Band edges are those of the unstrained bulk crystals in HSE06, plus any spin–orbit shift from r²SCAN in VASP, lined up by the atoms' potentials in each slab's middle, and followed to the interface along any field there.", "check_against_measurements": {"summary": "The valence offsets were compared with published measurements on 103 pairs, whatever face was measured, and the conduction offsets on 40, many of them derived from measured gaps. They were 0.91 and 0.93 eV off (root mean square). Half of the valence offsets were within 0.38 eV, but 19 missed by over 1 eV, and the worst by 3.9 eV. Sorted afterwards, those with a face that is said to be made neutral by a partly filled plane, or with a warning of a field, did no better than predicting no change, and those with a gap of over 6 eV were about 1.2 eV off. The work and the dipole are unchecked. About a fifth of the library was added after this comparison: most of its magnets, ordered alloys and semimetals, every crystal of over 24 atoms, and those with Pr, Nd or a noble gas.", "properties": {"valence offset": {"bar": "missed, with a mean error in a change of 0.92 eV, against a bar of 0.35 and 1.76 for predicting no change", "least_change_taken_as_resolved": "0.95 eV"}, "conduction offset": {"bar": "missed, with a mean error in a change of 0.70 eV, against a bar of 0.35 and 1.42 for predicting no change", "least_change_taken_as_resolved": "0.95 eV"}}}, "warnings": ["Under this face, AlInP₂'s ordered cell has planes with unlike shares of In and Al, where a random alloy's are alike. So its bare levels and the values belong to this ordering and ending, and needn't be the alloy's.", "AlInP₂ is a small ordered cell, which stands for a crystal whose mixed atoms are usually disordered. Its gap and band edges may differ from a random one's by a few tenths of an eV.", "Nothing tests how far the two crystals would react in time, or whether this interface could be grown. Other faces, endings or oxygen contents can give very different values."], "substrate": {"formula": "AlInP2", "space_group": "P-4m2", "lattice_lengths_A": [4.0, 4.0, 5.688], "face": "(100)", "cells_in_the_ending": 1, "outer_planes_before_relaxing": "AlP, InP at 2.0 Å", "on_the_relaxed_bare_face": "each element's outermost atom lies at a depth of 0.0 Å for P, 0.7 Å for Al and 2.1 Å for In", "hse06_gap_eV": 2.19, "r2scan_rvv10_gap_without_spin_orbit_coupling_eV": 1.84, "spin_orbit_coupling_included": true, "bare_ionisation_energy_eV": 5.96, "bare_electron_affinity_eV": 3.77}, "film": {"formula": "LaOF", "space_group": "P4/nmm", "lattice_lengths_A": [4.059, 4.059, 5.797], "face": "(100)", "cells_in_the_ending": 1, "outer_planes_before_relaxing": "LaOF, LaOF at 2.0 Å", "on_the_relaxed_bare_face": "each element's outermost atom lies at a depth of 0.0 Å for O, 0.1 Å for F and 0.1 Å for La", "note": "The lattice lengths are the unstrained crystal's, and the bare levels the strained film's.", "hse06_gap_eV": 6.39, "r2scan_rvv10_gap_without_spin_orbit_coupling_eV": 5.02, "spin_orbit_coupling_included": true, "bare_ionisation_energy_eV": 5.77, "bare_electron_affinity_eV": -0.63}, "fit": "1 cell of LaOF(100) on 1 of AlInP₂(100), with [010] along [010], in 22.7 Å² and 47 atoms; the film is strained by −1.5% and −1.9% in the plane and +1.7% along its normal", "values": {"valence_offset_eV": -2.82, "conduction_offset_eV": 1.39, "work_of_separation_J_per_m2": 1.92, "shortest_distance_across_A": 1.79, "interface_dipole_eV": -3.01, "alignment": "straddling (type I), with the lower conduction edge in AlInP₂ and the higher valence edge in AlInP₂"}, "standard_errors": {}, "definitions": {"valence_offset_eV": "The film's valence edge less the substrate's.", "conduction_offset_eV": "The film's conduction edge less the substrate's.", "work_of_separation_J_per_m2": "The energy to part the interface into two relaxed slabs, with the film still strained.", "shortest_distance_across_A": "The shortest distance between an atom of the substrate and one of the film.", "interface_dipole_eV": "How far joining raises the film's levels against the substrate's, from where a common vacuum level puts them."}, "search": ["the learned potential PET-MAD, with D3's dispersion, relaxed 32 placings of 2 pairs of endings, and has a work of separation of 1.86 J/m² for this one", "AlInP₂ ends, before relaxing and in one cell of its face, in AlP, InP at 2.0 Å", "LaOF ends, before relaxing and in one cell of its face, in LaOF, LaOF at 2.0 Å", "AlInP₂'s indices are on its ordered cell's axes, and its (100) is the (110) face of its parent zincblende"], "other_endings": ["in the same DFT with AlInP₂ ending in InP, AlP at 2.0 Å, which ranks 0.65 J/m² behind: valence offset −2.74 eV, conduction offset +1.47 eV, dipole −2.75 eV and work of separation 1.27 J/m², with a bare ionisation energy of 5.78 eV for AlInP₂ and O–In nearest across (its joined cell's furthest atom, of F, moved 0.51 Å)"], "bonding": "shortest distance across 1.79 Å (O–Al, the film's atom first); contacts within 1.17 times their covalent radii and 0.7 Å of both atoms' shortest: O–Al 4.4 per nm² at 1.79 Å, La–P 4.4 per nm² at 2.97 Å", "structure": {"cell_A": [[4.0, 0.0, 0.0], [0.0, 5.688, 0.0], [0.0, 0.0, 50.4]], "symbols": "In P Al P In P Al P In P Al P In P Al P In P Al P La O F La O F La O F La O F La O F La O F La O F La O F La O F", "substrate_atoms": 20, "positions_from_the_learned_potential_A": [[3.99, 5.27, 7.54], [1.99, 3.94, 6.95], [2.0, 2.82, 9.04], [4.0, 1.53, 9.09], [0.0, 5.67, 11.13], [2.0, 4.11, 11.08], [2.0, 2.84, 13.1], [0.0, 1.55, 13.1], [0.0, 0.0, 15.1], [2.0, 4.14, 15.1], [2.0, 2.84, 17.1], [0.0, 1.55, 17.1], [0.0, 0.0, 19.1], [2.0, 4.14, 19.1], [2.0, 2.85, 21.11], [4.0, 1.56, 21.08], [4.0, 5.68, 23.07], [2.0, 4.13, 23.11], [1.99, 2.67, 25.04], [3.99, 1.48, 25.08], [3.99, 4.82, 43.36], [1.99, 3.64, 43.45], [2.0, 0.71, 43.35], [1.99, 2.34, 41.46], [3.99, 3.62, 41.41], [3.99, 0.71, 41.39], [3.99, 4.79, 39.3], [1.99, 3.53, 39.33], [1.99, 0.72, 39.33], [1.99, 2.32, 37.26], [3.99, 3.57, 37.26], [3.99, 0.69, 37.26], [3.99, 4.78, 35.2], [1.99, 3.53, 35.2], [1.99, 0.71, 35.2], [1.99, 2.32, 33.13], [3.99, 3.57, 33.13], [3.99, 0.69, 33.13], [3.99, 4.8, 31.08], [1.99, 3.53, 31.04], [1.99, 0.72, 31.08], [1.99, 2.31, 29.01], [3.99, 3.61, 28.94], [3.99, 0.76, 29.15], [3.99, 4.83, 26.98], [1.99, 3.52, 26.62], [1.99, 0.37, 27.55]], "relaxed_positions_A": [[3.99, 5.27, 7.54], [1.99, 3.94, 6.95], [2.0, 2.82, 9.04], [4.0, 1.53, 9.09], [0.0, 5.67, 11.13], [2.0, 4.11, 11.08], [2.0, 2.84, 13.1], [0.0, 1.55, 13.1], [0.0, 0.0, 15.1], [2.0, 4.14, 15.1], [2.0, 2.84, 17.1], [0.0, 1.55, 17.1], [0.0, 0.0, 19.1], [2.0, 4.14, 19.1], [2.0, 2.85, 21.11], [4.0, 1.55, 21.1], [4.0, 5.68, 23.07], [2.0, 4.12, 23.13], [2.0, 2.67, 25.06], [4.0, 1.47, 25.13], [4.0, 4.83, 43.36], [1.99, 3.65, 43.45], [2.0, 0.72, 43.36], [1.99, 2.35, 41.46], [3.99, 3.63, 41.41], [4.0, 0.72, 41.39], [3.99, 4.8, 39.3], [1.99, 3.54, 39.34], [2.0, 0.73, 39.33], [1.99, 2.33, 37.26], [4.0, 3.58, 37.26], [3.99, 0.7, 37.26], [3.99, 4.79, 35.2], [1.99, 3.54, 35.2], [2.0, 0.72, 35.2], [1.99, 2.33, 33.13], [4.0, 3.58, 33.13], [3.99, 0.7, 33.14], [3.99, 4.81, 31.08], [2.0, 3.54, 31.05], [2.0, 0.73, 31.1], [2.0, 2.32, 29.0], [4.0, 3.62, 28.95], [4.0, 0.8, 29.19], [4.0, 4.83, 26.98], [2.0, 3.52, 26.63], [2.0, 0.33, 27.63]], "largest_force_eV_per_A": 0.037}, "run_times": ["structure search with the learned potential PET-MAD and D3 (47 atoms): 100 s on 16 vCPUs (AMD EPYC).", "r²SCAN+rVV10 potentials and edges of a bulk crystal in our DFT code, 2 runs (4 to 6 atoms): 4 to 5 s each on 16 vCPUs (AMD EPYC).", "HSE06 band edges of a bulk crystal in our DFT code, 2 runs (4 to 6 atoms): 7 to 8 s each on 16 vCPUs (AMD EPYC).", "r²SCAN+rVV10 relaxation of a slab in our DFT code, 5 runs (20 to 47 atoms): 22 to 76 s each on 16 vCPUs (AMD EPYC).", "r²SCAN+rVV10 single point of a slab in our DFT code, 5 runs (20 to 47 atoms): 13 to 43 s each on 16 vCPUs (AMD EPYC, Intel Xeon)."]}